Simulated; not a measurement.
{"formula": "Fr2PCl7", "space_group": "Fm-3m", "property": "relaxed structure and formation energy", "method": {"name": "r²SCAN+rVV10", "program": "dft", "known_error": "On compounds with a large volume per atom in our tests, it missed measured formation enthalpies by 0.06 eV per atom and volumes by 1.7% on average."}, "notes": ["A learned potential took the relaxation's first steps, and DFT finished it. No distortion of lower symmetry was looked for, except any that an order of spins or orbitals brings, so the crystal may be unstable against one.", "The values with spin–orbit coupling rest on a further run, with no atom moved. All the others leave it out.", "The hull is built from a list of measured and predicted phases of these elements, in the same method. Most of those were relaxed by a learned potential and then loosely by DFT, which in a few left the potential's cell as it was.", "A label such as Cl1 counts that element's sites, in the structure's order.", "Our list of phases has no other structure of this formula, so none was compared.", "Nearly all the compounds of Fr from which the hull is built are copies of like elements' compounds, so a missing competing phase is likelier than usual.", "Francium has no stable isotope, so this crystal is radioactive.", "The gap of a halide in r²SCAN+rVV10 is typically 25 to 35% too narrow, by our tests."], "structure": {"cell": {"a": 10.503}, "sites": [["Fr", "8c", 0.25, 0.25, 0.25], ["P", "4a", 0, 0, 0], ["Cl", "4b", 0.5, 0.5, 0.5], ["Cl", "24e", 0.2088, 0, 0]], "relaxed_in": "r²SCAN+rVV10", "before_relaxation": {"source": "a guess, made by putting other elements into another crystal's structure, with its cell estimated from like compounds, by learned potentials and a fit to DFT's volumes", "space_group": "Fm-3m", "cell": {"a": 10.625}, "sites": [["Fr", "8c", 0.25, 0.25, 0.25], ["P", "4a", 0, 0, 0], ["Cl", "4b", 0.5, 0.5, 0.5], ["Cl", "24e", 0.2084, 0, 0]]}}, "values": {"formation_energy_eV_per_atom": -1.395, "energy_above_hull_meV_per_atom": 25, "band_gap_eV": 1.28, "gap_is_direct": false, "least_direct_gap_eV": 1.69, "density_g_per_cm3": 4.16, "volume_Å3_per_atom": 28.96, "magnetic_order": "none", "formation_energy_with_spin_orbit_eV_per_atom": -1.395, "band_gap_with_spin_orbit_eV": 1.25, "least_direct_gap_with_spin_orbit_eV": 1.68, "dimensions_of_bonding": 3, "is_polar": false, "nearest_neighbours_Å": {"P–Cl": 2.19, "Cl–Cl": 3.06, "Fr–Cl": 3.74}, "neighbours": {"Fr": "12 Cl at 3.74 Å [distorted FrCl₁₂ cuboctahedron]", "P": "6 Cl at 2.19 Å", "Cl1": "6 Cl at 3.06 Å", "Cl2": "1 P at 2.19 Å and 4 Fr at 3.74 Å"}, "lowest_mixture_of_other_formulas": [{"formula": "FrPCl6", "space_group": "Pa-3", "share_of_atoms": 0.8, "formation_energy_eV_per_atom": -1.21, "structure_is_by_analogy": true}, {"formula": "FrCl", "space_group": "Pm-3m", "share_of_atoms": 0.2, "formation_energy_eV_per_atom": -2.266, "structure_is_by_analogy": true}], "energy_above_that_mixture_meV_per_atom": 25}, "notes_on_the_results": {"notes": ["The formation energy is relative to bcc Fr (a calculated form, as the solid has never been made), black P (measured enthalpies usually start from red P or else from white P, which lies higher) and Cl₂ molecules.", "The relaxed crystal is itself among the listed phases, one built by analogy with a form of Cs₂PCl₇.", "No moments survive from a start with parallel spins.", "The band gap is indirect, from L to Γ. The least direct gap lies at X."]}, "run_times": {"relaxation_and_ground_state": ["The learned potential PET-MAD, first guess at the structure, which DFT may not use (10 atoms): 13 s on 4 vCPUs (Intel Xeon).", "r²SCAN+rVV10 single point, 2 runs (10 atoms, 3×3×3 k-mesh): 22 s and 31 s (spin-polarised) on 4 vCPUs.", "r²SCAN+rVV10 relaxation, 2 runs (10 atoms): 28 s (3×3×3 k-mesh, 5 steps) and 44 s (5×5×5 k-mesh, 2 steps) on 4 vCPUs.", "r²SCAN+rVV10 single point with band energies, 2 runs (10 atoms, 3×3×3 k-mesh): 26 s (bands at 8 k-points) and 31 s (bands at 21 k-points) on 4 vCPUs (Intel Xeon).", "r²SCAN+rVV10+SOC single point with band energies (10 atoms, 3×3×3 k-mesh, bands at 7 k-points): 17 s on 16 vCPUs (AMD EPYC).", "Together these used 18 vCPU-minutes."]}}